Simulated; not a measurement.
{"material": "amorphous Si₅₈La₃₄Ti₈ oxide", "family": "silicate, aluminate and oxynitride glasses", "design": {"Al": 0, "Mg": 0, "Sr": 0, "La": 34, "Y": 0, "Sc": 0, "Ta": 0, "Ti": 8, "nitrogen": 0}, "nominal_atomic_percent": {"Si": 20.5, "La": 12.01, "Ti": 2.83, "O": 64.66}, "method": "One small cell of this glass, which a learned potential quenched from the melt. r²SCAN in the DFT code relaxed the atoms without spin, in a cell whose volume the potential had set, and HSE06 was run on the result. A gap lies between a cell's highest filled and lowest empty levels at Γ, so tail and defect states count. The formation energy is from the elements' crystals and O₂ and N₂ molecules, with no correction. The quench is many orders of magnitude faster than any real melt's, and the glass has no hydrogen or pores, so a deposited film may be denser or lighter. This composition may crystallise or unmix when it is really melted.", "check_against_measurements": "None of these values has been checked against measurements.", "atoms_in_the_cell": {"La": 10, "O": 53, "Si": 17, "Ti": 2}, "shows_crystalline_order": false, "formation_energy_ev_per_atom": -3.219, "r2scan_gap_ev": 3.975, "hse06_gap_ev": 5.314, "relaxation": {"converged": true, "steps": 7, "energy_change_ev": -0.171, "largest_force_left_ev_per_angstrom": 0.051}, "structure_from_the_learned_potential": {"cubic_cell_side_angstrom": 10.681, "positions_angstrom": {"La": [[5.632, 6.34, 7.022], [8.902, 4.092, 8.501], [6.424, 1.639, 3.561], [9.603, 8.133, 8.708], [7.346, 5.021, 3.441], [7.893, 0.168, 6.982], [3.303, 1.239, 0.107], [1.549, 10.444, 7.545], [2.661, 4.763, 10.28], [4.042, 7.287, 2.713]], "O": [[5.987, 6.027, 1.149], [10.675, 4.716, 10.205], [8.405, 4.696, 1.358], [10.008, 9.873, 7.421], [0.133, 1.88, 4.796], [3.017, 7.023, 10.405], [7.829, 7.335, 7.186], [2.295, 8.812, 6.197], [2.97, 5.244, 2.238], [8.523, 8.903, 5.213], [9.637, 1.199, 0.557], [4.767, 3.567, 10.407], [10.059, 9.297, 0.405], [2.369, 3.137, 3.892], [1.154, 0.34, 9.922], [2.327, 1.982, 6.255], [3.449, 1.344, 8.439], [3.614, 9.13, 8.874], [9.423, 6.451, 5.121], [10.139, 6.0, 7.633], [1.132, 0.138, 1.767], [9.127, 2.329, 6.846], [8.305, 0.397, 4.062], [10.157, 6.928, 1.483], [1.199, 8.25, 8.833], [8.496, 3.218, 4.338], [10.523, 4.209, 5.813], [5.748, 7.681, 9.536], [0.476, 4.358, 2.51], [2.381, 8.77, 2.915], [6.25, 1.706, 6.07], [5.695, 8.775, 1.782], [2.211, 3.651, 8.37], [1.359, 6.349, 5.753], [7.248, 0.391, 1.164], [5.348, 10.266, 10.262], [6.873, 4.289, 7.046], [2.296, 2.982, 1.214], [4.816, 0.623, 1.901], [8.097, 0.186, 9.31], [8.599, 8.788, 2.608], [6.302, 3.36, 2.063], [3.163, 6.821, 7.731], [8.014, 7.72, 0.196], [7.61, 2.638, 10.264], [2.195, 0.479, 4.14], [6.81, 6.839, 4.895], [7.123, 5.468, 9.652], [5.745, 3.822, 4.699], [5.994, 9.484, 7.659], [4.437, 3.493, 6.987], [3.964, 6.876, 5.275], [0.006, 9.703, 3.854]], "Si": [[10.588, 5.78, 6.104], [1.465, 10.039, 3.193], [5.255, 9.195, 9.024], [3.145, 2.657, 7.543], [9.662, 2.874, 5.397], [5.806, 10.236, 1.174], [2.653, 7.267, 6.141], [5.883, 3.271, 6.22], [8.157, 7.385, 5.608], [8.113, 1.104, 10.612], [2.699, 7.774, 9.039], [9.08, 9.702, 3.885], [2.058, 3.945, 2.518], [1.748, 1.918, 4.729], [9.203, 8.182, 1.263], [6.678, 6.766, 10.563], [0.15, 0.097, 0.461]], "Ti": [[10.12, 5.084, 1.186], [6.39, 3.986, 0.378]]}}, "structure_relaxed_by_dft": {"cubic_cell_side_angstrom": 10.681, "positions_angstrom": {"La": [[5.67, 6.387, 7.029], [8.919, 4.049, 8.52], [6.392, 1.646, 3.573], [9.636, 8.109, 8.747], [7.429, 4.991, 3.466], [7.864, 0.122, 6.964], [3.315, 1.282, 0.066], [1.554, 10.419, 7.529], [2.552, 4.781, 10.205], [3.969, 7.281, 2.621]], "O": [[5.958, 6.012, 1.125], [10.673, 4.749, 10.242], [8.408, 4.751, 1.319], [10.012, 9.821, 7.46], [0.148, 1.862, 4.815], [3.022, 7.031, 10.462], [7.877, 7.369, 7.202], [2.298, 8.779, 6.19], [2.866, 5.266, 2.197], [8.583, 8.87, 5.222], [9.625, 1.235, 0.505], [4.756, 3.589, 10.412], [10.037, 9.334, 0.41], [2.372, 3.13, 3.844], [1.15, 0.364, 9.909], [2.368, 1.966, 6.213], [3.477, 1.347, 8.401], [3.628, 9.146, 8.926], [9.445, 6.389, 5.171], [10.17, 5.964, 7.684], [1.099, 0.177, 1.761], [9.133, 2.257, 6.865], [8.255, 0.37, 4.136], [10.168, 6.975, 1.514], [1.23, 8.273, 8.852], [8.519, 3.186, 4.37], [10.528, 4.156, 5.881], [5.762, 7.7, 9.565], [0.409, 4.315, 2.531], [2.358, 8.799, 2.88], [6.278, 1.709, 6.052], [5.657, 8.797, 1.767], [2.209, 3.65, 8.297], [1.396, 6.299, 5.802], [7.247, 0.392, 1.166], [5.389, 10.309, 10.24], [6.914, 4.286, 7.019], [2.234, 3.001, 1.155], [4.8, 0.641, 1.878], [8.072, 0.195, 9.286], [8.564, 8.819, 2.612], [6.302, 3.371, 2.046], [3.181, 6.818, 7.787], [8.01, 7.728, 0.225], [7.569, 2.635, 10.246], [2.198, 0.481, 4.104], [6.864, 6.817, 4.916], [7.131, 5.492, 9.634], [5.765, 3.815, 4.676], [5.955, 9.443, 7.641], [4.47, 3.495, 6.972], [3.98, 6.851, 5.308], [10.671, 9.724, 3.842]], "Si": [[10.619, 5.735, 6.153], [1.438, 10.058, 3.168], [5.27, 9.213, 9.037], [3.169, 2.655, 7.502], [9.669, 2.833, 5.433], [5.793, 10.255, 1.166], [2.676, 7.24, 6.181], [5.913, 3.274, 6.204], [8.206, 7.36, 5.629], [8.089, 1.103, 10.593], [2.726, 7.79, 9.093], [9.06, 9.703, 3.896], [1.996, 3.935, 2.478], [1.76, 1.919, 4.707], [9.197, 8.216, 1.274], [6.69, 6.769, 10.571], [0.137, 0.131, 0.444]], "Ti": [[10.112, 5.13, 1.208], [6.354, 3.994, 0.377]]}}, "run_times": ["a learned potential's quench at 7 K/ps in LAMMPS, 4 melts to a run, 4 runs (399 to 402 atoms): 3,809 to 3,878 s each on 4 vCPUs (AMD EPYC).", "a learned potential's quench of 6 small cells in LAMMPS (82 atoms): 194 s on 4 vCPUs (AMD EPYC).", "r²SCAN relaxation, 6 runs (79 to 82 atoms): 59 to 116 s each on 16 vCPUs (Intel Xeon).", "r²SCAN single point, 6 runs (79 to 82 atoms): 11 to 29 s each on 16 vCPUs (Intel Xeon).", "HSE06 single point, 6 runs (79 to 82 atoms): 15 to 49 s each on 16 vCPUs (Intel Xeon)."]}